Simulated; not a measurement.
{"property": "nucleation of a metal on a surface: a small cluster, flat against heaped", "metal": "Ta", "atoms": 6, "substrate": "monolayer MoS₂", "series": ["Ta clusters on monolayer MoS₂, by the number of atoms", "Clusters of 6 atoms on monolayer MoS₂, by the metal", "Clusters of 6 Ta atoms, by the substrate"], "slab": "It's one free-standing layer. Its cell has 48 atoms.", "method": "Plane-wave PAW DFT, with a dipole correction, a 2×2 k-mesh and 0.03 eV of Gaussian smearing, from which the energies are extrapolated to none. r²SCAN+rVV10 (cutoff 450 eV) chose the structures. PBEsol (420 eV) and rev-vdW-DF2 (420 eV) relaxed those again wherever they give a value, with no wider search. Each of these has its own lattice constant. HSE06+D3(BJ) (420 eV) gives single points on r²SCAN+rVV10's structures. In the DFT code each final energy had a search for lower electronic states with collinear spins, which doesn't try every magnetic order. There is no spin–orbit, zero-point or thermal term, and no vibrations were calculated. The free atom is in each method's lowest state, which needn't be the real atom's.", "search": "The learned potentials PET-MAD-S v1.6.0 and PET-OMat-S v1.0.0 (with D3) and a third one relaxed 490 random, grown and altered starts, and any that split or came within 4.3 Å of its periodic image was dropped. r²SCAN+rVV10 at 450 eV on a 1×1 k-mesh shifted off Γ began to relax 26 of their low structures, and went on with 5, of which 4 had the full settings. A potential also chose some of the relaxations' steps, but every structure here ends on DFT's own forces (at most 0.06 eV/Å, or 0.08 in the other relaxed methods).", "definitions": "A cluster is heaped if an atom sits on top of others, or stands over 1.2 Å above one and clearly further from the slab, so an upright one counts. Any other is called flat, and can be tilted, puckered or even three-dimensional. Either may be a saddle. One under which a bond of the slab has parted counts apart, as reacted. Reactions, alloying and defects weren't searched for. But for their difference, the energies are of the lower of flat and heaped, and a positive binding is a gain.", "known_errors": "This method missed our own marks against measurements. In r²SCAN+rVV10, dimers' binding on metals had a median error of 47% (0.09 eV; always guessing the measured median gives 34%), too strong in 6 of 14, with the right sign in 10 of 11 changes over 0.1 eV. Lone atoms' binding, nearly all on metals, had a median error of 26% (0.53 eV; always guessing the measured median gives 15%), too strong in 21 of 26, with the right sign in 48 of 62 changes over 0.1 eV. Whether the flat cluster of six is the lower gave the observed wetting in 50 of 59 pairs, and wrongly said 'wets' in 9 and 'does not wet' in 0, while guessing that metals alone are wetted gets 50. No nitride, silica or passivated face was among these. A search of twice the effort from another seed, on 25 random pairs of this sort, ended over 0.1 eV lower for 8 of 129 structures and as much higher for 1 (by at most 1.2 eV, or 11% of that one's binding against free atoms). It found 6 forms that the first hadn't, and missed 3. With a denser mesh (and a metal one layer thicker) or a wider sheet, the binding per atom of 12 clusters of four against free atoms moved by at most 0.09 eV (2%). Heaped less flat moved by at most 0.11 eV (10% of its mean size), but for one case whose new search missed the lowest heap, by 2.0 eV.", "doubts": ["Some of these results are doubtful; see the notes after them."], "energies_eV": {"heaped less flat, for the whole cluster (positive if flat is lower)": {"r²SCAN+rVV10": -2.63, "PBEsol": -2.41, "rev-vdW-DF2": -2.77, "HSE06+D3(BJ)": -2.17}, "binding per atom, against lone adatoms": {"r²SCAN+rVV10": 2.68, "PBEsol": 2.83, "rev-vdW-DF2": 2.73, "HSE06+D3(BJ)": 2.68}, "binding of the last atom, against a lone adatom": {"r²SCAN+rVV10": 3.99, "PBEsol": 4.07, "rev-vdW-DF2": 3.76}, "energy per atom over the bulk metal": {"r²SCAN+rVV10": 2.54, "PBEsol": 2.43, "rev-vdW-DF2": 2.39}, "binding per atom, against free atoms": {"r²SCAN+rVV10": 5.76, "PBEsol": 6.5, "rev-vdW-DF2": 5.86, "HSE06+D3(BJ)": 5.73}, "binding against two clusters, of 3 and 3 atoms": {"r²SCAN+rVV10": 3.86, "PBEsol": 4.07, "rev-vdW-DF2": 4.17}}, "agreement_on_the_sign": {"heaped less flat, for the whole cluster (positive if flat is lower)": "all 4 methods agree", "binding per atom, against lone adatoms": "all 4 methods agree"}, "reacted_over_the_lowest_intact_in_r²SCAN+rVV10_eV": -2.04, "structures_in_r²SCAN+rVV10": {"surface_cell_ang": [[12.69, 0.0], [6.34, 10.99]], "flat": {"shape": "planar", "raised_atoms": 0, "distances_between_neighbours_ang": [2.84, 2.84, 2.85, 2.85, 2.85, 2.85, 2.94, 2.94, 2.94], "each_atom's_nearest_in_the_slab_ang": ["S 2.34, S 2.39, S 2.40", "S 2.34, S 2.40, S 2.40", "S 2.34, S 2.39, S 2.40", "S 2.30, S 2.30, S 2.58", "S 2.30, S 2.30, S 2.57", "S 2.30, S 2.30, S 2.58"], "heights_over_the_clean_slab's_highest_atom_but_H_ang": [1.48, 1.48, 1.48, 1.55, 1.55, 1.55], "largest_move_of_a_slab_atom_but_H_ang": 0.21, "bader_charge_e": 5.19, "atoms'_Hirshfeld_moments_muB": [0.0, 0.0, 0.0, 0.0, 0.0, 0.0], "moment_of_the_cell_muB": 0.0, "highest_filled_and_lowest_empty_level_on_the_mesh_from_the_vacuum_eV": [-4.0, -3.67], "binding_within_the_cluster_lifted_off_and_frozen_eV": 18.42, "binding_of_that_frozen_cluster_to_the_slab_eV": 13.53, "distance_to_its_periodic_image_ang": 7.0, "atoms_from_its_middle_ang": ["Ta 0.00 1.70 -0.03", "Ta -1.47 -0.85 -0.04", "Ta 1.47 -0.85 -0.03", "Ta 0.00 -3.28 0.03", "Ta 2.85 1.64 0.03", "Ta -2.85 1.64 0.03"], "nearest_slab_atoms_ang": ["S 1.56 2.91 -1.39", "S 3.30 -0.10 -1.39", "S -1.56 2.91 -1.39", "S 1.74 -2.80 -1.39", "S -3.29 -0.10 -1.40", "S -1.73 -2.80 -1.40", "S 0.00 0.00 -1.64", "S 4.70 2.71 -1.40", "S -4.70 2.71 -1.40", "S 0.00 -5.42 -1.40", "Mo 3.15 1.82 -3.07", "Mo -3.15 1.82 -3.07", "Mo 0.00 -3.64 -3.07", "Mo -1.58 -0.91 -3.20", "Mo 0.00 1.83 -3.20", "Mo 1.58 -0.91 -3.20"]}, "heaped": {"shape": "three-dimensional", "raised_atoms": 2, "distances_between_neighbours_ang": [2.37, 2.53, 2.56, 2.79, 2.8, 2.82, 2.82, 2.85, 2.86, 2.88, 2.92, 2.92], "each_atom's_nearest_in_the_slab_ang": ["S 2.36, S 2.40, S 2.53", "S 2.29, S 2.47, S 2.48", "S 3.75", "S 4.02", "S 2.36, S 2.40, S 2.53", "S 2.32, S 2.32, S 2.58"], "heights_over_the_clean_slab's_highest_atom_but_H_ang": [1.62, 1.56, 3.71, 3.72, 1.61, 1.52], "largest_move_of_a_slab_atom_but_H_ang": 0.32, "bader_charge_e": 3.39, "atoms'_Hirshfeld_moments_muB": [0.2, 0.5, 0.0, 0.1, 0.2, 0.0], "moment_of_the_cell_muB": 2.0, "highest_filled_and_lowest_empty_level_on_the_mesh_from_the_vacuum_eV": [-3.71, -3.44], "binding_within_the_cluster_lifted_off_and_frozen_eV": 25.59, "binding_of_that_frozen_cluster_to_the_slab_eV": 8.98, "distance_to_its_periodic_image_ang": 8.7, "atoms_from_its_middle_ang": ["Ta -1.44 0.00 -0.67", "Ta 0.00 2.54 -0.73", "Ta 0.00 1.15 1.42", "Ta 0.00 -1.22 1.43", "Ta 1.44 0.00 -0.68", "Ta 0.00 -2.47 -0.77"], "nearest_slab_atoms_ang": ["S 0.00 0.89 -2.32", "S 1.82 -1.91 -2.09", "S -1.82 -1.91 -2.09", "S -1.62 3.65 -2.24", "S 1.62 3.65 -2.24", "S 3.19 0.90 -2.27", "S -3.19 0.89 -2.27", "S 0.00 -4.60 -2.21", "Mo 0.00 -2.77 -3.78", "Mo 0.00 2.76 -3.89", "Mo 1.59 0.00 -3.91", "Mo -1.59 0.00 -3.91"]}, "reacted": {"shape": "three-dimensional", "distances_between_neighbours_ang": [2.63, 2.63, 2.68, 2.68, 2.76, 2.76, 2.78, 2.83, 2.86, 2.91, 2.95, 3.08], "each_atom's_nearest_in_the_slab_ang": ["S 2.32, S 2.53, S 2.55", "S 2.58, S 2.69, S 2.69", "S 2.37", "S 2.36, S 2.45, S 2.51", "S 2.37", "S 2.36, S 2.45, S 2.53"], "heights_over_the_clean_slab's_highest_atom_but_H_ang": [1.48, 1.76, 3.26, 0.68, 3.28, 0.65], "slab_bonds_parted": {"Mo–S": 6}, "largest_move_of_a_slab_atom_but_H_ang": 2.62, "bader_charge_e": 4.76, "atoms'_Hirshfeld_moments_muB": [0.0, -0.2, 0.4, -0.1, 0.3, 0.0], "moment_of_the_cell_muB": 0.0, "highest_filled_and_lowest_empty_level_on_the_mesh_from_the_vacuum_eV": [-4.44, -4.23], "distance_to_its_periodic_image_ang": 8.2, "atoms_from_its_middle_ang": ["Ta -1.34 -0.78 -0.38", "Ta 1.31 0.76 -0.09", "Ta -0.82 1.14 1.41", "Ta 1.30 -1.85 -1.17", "Ta 0.58 -1.26 1.43", "Ta -1.02 1.99 -1.20"], "nearest_slab_atoms_ang": ["S -0.04 -0.04 -2.15", "S 1.82 -3.15 0.72", "S -1.86 3.14 0.68", "S 3.03 -0.20 -1.92", "S 1.28 2.75 -1.91", "S -1.64 -2.77 -1.92", "S -3.23 0.03 -1.89", "Mo -0.06 1.78 -3.76", "Mo 1.52 -0.92 -3.76", "Mo -3.22 1.81 -3.51", "Mo -0.08 -3.64 -3.50", "Mo -1.74 -0.97 -3.62"]}}, "states_in_HSE06+D3(BJ)": {"flat": {"moment_of_the_cell_muB": 0.0, "highest_filled_and_lowest_empty_level_on_the_mesh_from_the_vacuum_eV": [-4.03, -3.43]}, "heaped": {"moment_of_the_cell_muB": 2.0, "highest_filled_and_lowest_empty_level_on_the_mesh_from_the_vacuum_eV": [-3.69, -3.19]}, "clean slab": {"band_edges_from_the_vacuum_on_a_3x3_mesh_through_Gamma_eV": [-6.38, -4.23]}, "D3's_part_of_heaped_less_flat_which_can_jump_with_coordination_eV": 0.79}, "lone_adatom": {"binding_against_the_free_atom_eV": {"r²SCAN+rVV10": 3.08, "PBEsol": 3.67, "rev-vdW-DF2": 3.13, "HSE06+D3(BJ)": 3.05}, "in_r²SCAN+rVV10": {"each_atom's_nearest_in_the_slab_ang": ["S 2.22, S 2.22, S 2.23"], "heights_over_the_clean_slab's_highest_atom_but_H_ang": [1.04], "largest_move_of_a_slab_atom_but_H_ang": 0.34, "bader_charge_e": 1.39, "atoms'_Hirshfeld_moments_muB": [0.8], "moment_of_the_cell_muB": 1.0, "highest_filled_and_lowest_empty_level_on_the_mesh_from_the_vacuum_eV": [-4.86, -4.25]}}, "free_atom's_unpaired_electrons": {"r²SCAN+rVV10": 3.0, "PBEsol": 3.0, "rev-vdW-DF2": 3.0, "HSE06+D3(BJ)": 3.0}, "bulk_metal_cohesive_energy_eV": {"r²SCAN+rVV10": 8.31, "PBEsol": 8.93, "rev-vdW-DF2": 8.26}, "clean_slab_in_r²SCAN+rVV10": {"band_edges_from_the_vacuum_on_a_3x3_mesh_through_Gamma_eV": [-6.16, -4.39]}, "other_runs": "Those of the lone adatom, the clean slab and the other references are in this pair's record of two atoms, and each smaller cluster's in its own.", "notes_on_the_results": {"doubts": ["With 2 Ta, a flat structure that was about 1.0 eV lower on the rough settings didn't keep that form as it was relaxed further. So the flat one that is left lies high, and the energies that would rest on it are left out.", "With 1, 2, 3, 4, 5 and 6 Ta a reacted structure lies lower in r²SCAN+rVV10, so the intact ones that the energies use are only metastable.", "The program questioned the state or energy of the heaped cluster in HSE06+D3(BJ) (unconfirmed_state)."]}, "run_times": ["relaxations with a learned potential, and not DFT, 5 runs (54 atoms): 2 to 26 s each on one shared H100.", "search for a cluster's structures on the learned potential PET-MAD-S v1.6.0 (54 atoms): 192 s on 8 vCPUs (AMD EPYC).", "search for a cluster's structures on the learned potential PET-OMat-S v1.0.0 (54 atoms): 161 s on 8 vCPUs (AMD EPYC).", "r²SCAN+rVV10 points of a first look at a cluster, in the DFT code, 14 runs (54 atoms): 118 to 778 s each on 8 vCPUs (AMD EPYC, AMD EPYC 9755, Intel Xeon).", "r²SCAN+rVV10 points of a first look at a cluster (first steps chosen on PET-MAD-S v1.6.0, corrected to them), in the DFT code, 5 runs (54 atoms): 198 to 509 s each on 8 vCPUs (AMD EPYC, Intel Xeon).", "r²SCAN+rVV10 points of a first look at a cluster (first steps chosen on PET-OMat-S v1.0.0, corrected to them), in the DFT code, 7 runs (54 atoms): 119 to 988 s each on 8 vCPUs (AMD EPYC, Intel Xeon).", "r²SCAN+rVV10 points that relax a cluster (first steps chosen on PET-OMat-S v1.0.0, corrected to them), in the DFT code, 2 runs (54 atoms): 62 to 89 s each on 8 vCPUs (Intel Xeon).", "r²SCAN+rVV10 points that relax a cluster (first steps chosen on PET-MAD-S v1.6.0, corrected to them), in the DFT code (54 atoms): 227 s on 8 vCPUs (AMD EPYC).", "r²SCAN+rVV10 points that relax a cluster, in the DFT code, 2 runs (54 atoms): 186 to 397 s each on 8 vCPUs (AMD EPYC).", "r²SCAN+rVV10 points that relax a cluster, with the search for lower states (first steps chosen on PET-OMat-S v1.0.0, corrected to them), in the DFT code, 2 runs (54 atoms): 503 to 622 s each on 16 vCPUs (AMD EPYC, Intel Xeon).", "r²SCAN+rVV10 points that relax a cluster, with the search for lower states, in the DFT code, 2 runs (54 atoms): 391 to 423 s each on 16 vCPUs (AMD EPYC, Intel Xeon).", "PBEsol points that relax a cluster, with the search for lower states (first steps chosen on PET-OMat-S v1.0.0, corrected to them), in the DFT code (54 atoms): 105 s on 16 vCPUs (AMD EPYC).", "rev-vdW-DF2 points that relax a cluster, with the search for lower states (first steps chosen on PET-OMat-S v1.0.0, corrected to them), in the DFT code (54 atoms): 235 s on 16 vCPUs (AMD EPYC 9755).", "HSE06+D3(BJ) single point of a cluster on its slab, with the search for lower states, in the DFT code, 2 runs (54 atoms): 2,925 to 8,893 s each on 32 vCPUs (AMD EPYC 9755, Intel Xeon).", "r²SCAN+rVV10 single points of a cluster lifted off its slab, with the search for lower states, in the DFT code, 2 runs (6 atoms): 317 to 2,092 s each on 8 vCPUs (AMD EPYC 9755).", "PBEsol points that relax a cluster, with the search for lower states, in the DFT code (54 atoms): 282 s on 16 vCPUs (AMD EPYC).", "rev-vdW-DF2 points that relax a cluster, with the search for lower states, in the DFT code (54 atoms): 874 s on 16 vCPUs (AMD EPYC)."]}